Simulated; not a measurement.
{"series": "Adsorption of the fluoromethanes on Ge(100)-(2×1), with one Cl on each dimer atom", "what_changes": "the number of F", "about": "These values are gathered from the members' own records, and the series may have further members that aren't given here. A pair of members is compared in the methods that have both. The methods disagree on it if two put it in opposite orders, each by more than any stated margin, and it's otherwise too close to tell if one is within that margin. Signs are counted likewise. A percentage is null where the mean size is within the margin. Agreement between methods doesn't show that they're right.", "quantities": [{"quantity": "adsorption energy, in eV", "methods_and_checks": ["Plane-wave PAW DFT, with one adsorbate in a periodic slab's cell. A learned potential proposed the poses, r²SCAN+rVV10 relaxed the best, and the other functionals took its lowest structure, which they relaxed again on metals and left as it was elsewhere, so another form may be lower in them. Each value is for the lowest structure found in which the adsorbate stays whole, counted from the clean slab and the free adsorbate, and is negative for binding. A member that reacted in every start, or in effect in its lowest structure, is missing. Reactions weren't searched for and no barrier was calculated, so a member with no remark on a lower product may be only metastable too. Members can also differ in their cell, as each one's coverage shows, and unlike surfaces in their slab's thickness and in how fully they're ended."], "members": [{"member": "CH4", "note": "0.8 per nm²; no bond to the surface; its class is unchecked against measurements", "r²SCAN+rVV10": -0.11, "rev-vdW-DF2": -0.09, "RPBE-D3": -0.11, "HSE06-D3": -0.12, "ωB97M-V": -0.12}, {"member": "CHF3", "note": "0.8 per nm²; no bond to the surface; its class is unchecked against measurements", "r²SCAN+rVV10": -0.2, "rev-vdW-DF2": -0.14, "RPBE-D3": -0.13, "HSE06-D3": -0.15, "ωB97M-V": -0.19}, {"member": "CF4", "note": "0.8 per nm²; no bond to the surface; its class is unchecked against measurements", "r²SCAN+rVV10": -0.15, "rev-vdW-DF2": -0.1, "RPBE-D3": -0.08, "HSE06-D3": -0.1, "ωB97M-V": -0.14}], "agreement": {"margin": 0.05, "all methods": {"on_each_member's_sign": {"agree": 3, "disagree": 0}, "on_each_pair's_order": {"agree": 0, "disagree": 0, "too_close_to_tell": 3}}, "rev-vdW-DF2 against r²SCAN+rVV10": {"on_each_member's_sign": {"agree": 3, "disagree": 0}, "on_each_pair's_order": {"agree": 0, "disagree": 0, "too_close_to_tell": 3}, "mean_difference": 0.0433, "mean_absolute_difference_as_percent_of_the_mean_size": 28.3, "mean_absolute_difference_in_changes_between_members_as_percent_of_their_mean_size": 44.4}, "RPBE-D3 against r²SCAN+rVV10": {"on_each_member's_sign": {"agree": 3, "disagree": 0}, "on_each_pair's_order": {"agree": 0, "disagree": 0, "too_close_to_tell": 3}, "mean_difference": 0.0467, "mean_absolute_difference_as_percent_of_the_mean_size": 30.4, "mean_absolute_difference_in_changes_between_members_as_percent_of_their_mean_size": 77.8}, "HSE06-D3 against r²SCAN+rVV10": {"on_each_member's_sign": {"agree": 3, "disagree": 0}, "on_each_pair's_order": {"agree": 0, "disagree": 0, "too_close_to_tell": 3}, "mean_difference": 0.03, "mean_absolute_difference_as_percent_of_the_mean_size": 23.9, "mean_absolute_difference_in_changes_between_members_as_percent_of_their_mean_size": 66.7}, "ωB97M-V against r²SCAN+rVV10": {"on_each_member's_sign": {"agree": 3, "disagree": 0}, "on_each_pair's_order": {"agree": 1, "disagree": 0, "too_close_to_tell": 2}, "mean_difference": 0.00333, "mean_absolute_difference_as_percent_of_the_mean_size": 6.5, "mean_absolute_difference_in_changes_between_members_as_percent_of_their_mean_size": 22.2}}}]}